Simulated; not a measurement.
{"what": "One Ar atom of 50 eV hits hydroxylated monoclinic HfO₂(-111), with 2.3 terminal OH and 2.3 bridging OH per nm², after 4.6 exchanges per nm² of OH for F, along the normal, as an ion from a plasma would", "aimed_at": "a point 0.1 Å from the highest Hf atom", "series": "Other records change one of the energy, the projectile, the angle, the aim and the surface.", "method": "Born–Oppenheimer dynamics on r²SCAN forces from plane-wave PAW DFT in VASP, at a cutoff of 400 eV, with the PAW files H_GW, O_GW_new, Hf_sv_GW, F_GW_new and Ar_GW, the Γ point, Gaussian smearing of 0.08 eV and no dipole correction. Our script moved the atoms by velocity Verlet, with a varying time step. The slab was relaxed in r²SCAN, to forces of 0.04 eV/Å, and starts at rest, with no thermal or zero-point motion. The Ar arrives as a neutral atom with 50 eV far from the surface, and stands for an ion that has been neutralised on its way in. The atoms at the slab's back are on weak springs, with friction and a mass of at least 16 daltons, so that they take up the shock as a deep solid would. Atoms over 4.6 Å to the side of the first contact have a weaker friction, which takes up what would have spread sideways, unless the projectile has touched them or they're off their sites. Spin-polarised states are tried as atoms come loose. They're also tried every 70 steps while a bond is broken. If a trial's state is lower, and the atom or group that gains the moment is loose, that gets the difference back as motion, having been pulled back by too high a state. Otherwise the difference is lost. Whatever comes clear of the slab is taken out of the cell, and its energy is corrected for the rest of its way by calculating it and the slab apart. The run ends 60 fs after the last atom had 1 eV or was on its way out, or at a limit of time or steps. It goes on for up to 510 fs after the hardest collision while a halogen, or a projectile heavier than He, is driven in and most of the energy is potential, since it may then rebound. If a bond has changed, an atom other than H is over 2 Å from its place, or the slab has gained or lost an atom, it's then relaxed with its back held, which is a sudden quench.", "surface": "The slab was cut from the bulk crystal, with 3 trilayers, of which the lowest is held. Water was split on it, at places that were sought with the learned potential PET-MAD and ranked in r²SCAN+rVV10. Its back has the same ending, which is held too. A terminal OH can lean over to bridge two Hf at almost no change of energy, so an adsorbate can move it. On the like face of ZrO₂ every OH is bridging. The modified layer is the lowest of 10,182 structures that a search on learned potentials tried, of which r²SCAN+rVV10 in our DFT code relaxed and ranked the best. It needn't be the form that a plasma leaves. For this impact it was thickened by 3.2 Å of its crystal. The cell is Hf₄₈O₉₆F₆H₆, over 131 Å², and 13.5 Å thick. Here only 39 atoms count as its back, and the rest are free. Before the impact, as judged by distance, 6 of the cell's 6 F atoms are already bonded to the host.", "known_errors": "This is one trajectory, and no yield or mean. The first collision changes smoothly with the aim and the energy, but what leaves and what damage stays can change wholly with a shift of a few tenths of an Å, as a real surface's vibrations would bring. The surface is undamaged, where one under a plasma is soon disordered. The electrons stay in their ground state, so an ion's neutralisation energy and any heating of the electrons are left out. Along the part of its path that lies no more than 1 Å outside the slab, Lindhard and Scharff's formula puts the projectile's loss to them at 1.2 eV (2% of its energy), which is only a rough guide for so slow an atom, and ignores the slab's gap, which should lessen it. The usual cells' sizes and frictions were tested with the learned potential NEP89 and a ZBL repulsion, on 780 impacts of Ar at 25 to 75 eV on 13 surfaces, against cells of about 800 to 1,500 atoms, which for the amorphous ones were wider but no deeper. The projectile's fate was the same in 97%, and the energy that it kept differed by a mean 0.4% of the impact's. Where either cell lost an atom off its top, both lost as many in about 70%. The counts of broken bonds differed by 28% of their mean. This sort of impact hasn't been checked against measurements.", "depths": "Depths count down from the host's top, which is the highest atom of its own elements in the slab at rest, outside any loose molecule, and are negative above that. Bonds are judged by distance.", "first_atoms_near_the_line_of_flight_in_r²SCAN": [{"atom": "F", "depth_Å": -0.56, "off_the_line_by_Å": 1.88, "bonded_to": "2 Hf", "its_shortest_bond_Å": 2.13, "Bader_charge_e": -0.76}, {"atom": "Hf", "depth_Å": 0.37, "off_the_line_by_Å": 0.1, "bonded_to": "5 O and 2 F", "its_shortest_bond_Å": 2.02, "Bader_charge_e": 2.7}, {"atom": "O", "depth_Å": 1.92, "off_the_line_by_Å": 1.23, "bonded_to": "3 Hf", "its_shortest_bond_Å": 2.02, "Bader_charge_e": -1.28}, {"atom": "O", "depth_Å": 1.7, "off_the_line_by_Å": 1.71, "bonded_to": "4 Hf", "its_shortest_bond_Å": 2.09, "Bader_charge_e": -1.33}], "outcome_in_r²SCAN": "The Ar is reflected, and keeps 21.66 eV (43.3% of its energy). Nothing else leaves within 429 fs. Once relaxed, atoms of the slab that have moved by over 1 Å: 2 F (the deepest began 0.8 Å above the host's top). The furthest move is 1.04 Å. Bonds between its remaining atoms that are broken: 2 Hf–F. New ones: none. That is only a rearrangement, within 0.2 eV of the untouched slab's energy.", "the_trajectory_in_r²SCAN": {"fs": 429, "steps": 181, "the_projectile's_greatest_depth_Å": -0.92, "its_closest_approaches_Å": {"F": 2.01, "Hf": 1.37, "O": 2.34}, "what_came_clear": [{"what": "Ar", "through": "the top", "clear_after_fs": 49, "kinetic_energy_far_away_eV": 21.66, "degrees_from_the_normal": 9, "turned_by_degrees": 171, "cost_of_the_rest_of_its_way_when_taken_out_eV": 0.03}], "greatest_kinetic_energy_of_one_of_the_slab's_atoms_eV": {"O": {"in_the_trajectory": 4.56, "from_a_head-on_collision_of_two_free_atoms": 40.84}, "Hf": {"in_the_trajectory": 25.55, "from_a_head-on_collision_of_two_free_atoms": 29.89}, "F": {"in_the_trajectory": 0.66, "from_a_head-on_collision_of_two_free_atoms": 43.68}}, "where_the_energy_is_at_the_end_eV": {"the_motion_of_all_that_left": 21.66, "the_motion_of_all_that_stayed": 8.21, "potential_energy": 12.03, "taken_up_by_friction": 8.91, "lost_by_the_total's_error": -0.81}, "some_steps": {"columns": ["fs", "the projectile's depth, Å", "its kinetic energy, eV", "its nearest atom, Å", "the slab's kinetic energy, eV", "the potential energy, eV"], "rows": [[0.8, -4.02, 50.02, "F 3.94", 0.0, -0.02], [5.0, -3.37, 50.06, "F 3.39", 0.0, -0.06], [9.2, -2.72, 50.06, "F 2.87", 0.0, -0.06], [13.4, -2.07, 49.4, "F 2.42", 0.01, 0.59], [17.7, -1.43, 41.38, "Hf 1.80", 0.14, 8.37], [22.7, -0.93, 1.62, "Hf 1.37", 7.24, 41.54], [26.8, -1.08, 12.97, "Hf 1.69", 23.6, 13.37], [33.7, -1.74, 21.32, "F 2.57", 25.72, 3.36], [40.1, -2.39, 21.65, "F 3.03", 23.33, 5.44], [46.4, -3.03, 21.69, "F 3.47", 21.82, 6.92], [86.7, null, null, null, 11.01, 17.76], [422.5, null, null, null, 8.33, 12.09]]}}, "the_hardest_collision": {"about": "The step with the greatest force on the projectile, before anything had left. Its potential energy counts from the slab at rest and the projectile far away, and is a single point in each method on r²SCAN's structures.", "fs": 22.7, "depth_Å": -0.93, "nearest_atom": "Hf", "distance_Å": 1.37, "r²SCAN_force_eV_per_Å": 152.5, "the_projectile's_kinetic_energy_eV": 1.62, "potential_energy_eV": {"r²SCAN": 41.54, "r²SCAN+rVV10": 41.35, "PBEsol": 40.45, "RPBE": 42.43}, "the_methods'_spread": "1.98 eV, which is 4% of the impact's energy", "potential_energy_in_tests_eV": {"r²SCAN with a cutoff of 600 eV": 41.38}}, "afterwards": {"about": "The slab was relaxed in r²SCAN to forces of 0.05 eV/Å, which can leave a few tenths of an eV of strain. The lasting energy is that of this slab, and of each atom or group that was taken out, relaxed and at rest, over the untouched slab's and the free projectile's. The other methods' are single points on r²SCAN's structures.", "lasting_energy_eV (negative is downhill)": {"r²SCAN": 0.01, "r²SCAN+rVV10": 0.05, "PBEsol": 0.0, "RPBE": -0.07}, "methods_on_its_sign": "too near zero to tell", "starting_places_with_no_like_atom_within_1_Å": "2 F", "the_furthest_moves_of_over_1_Å": ["F from 3.92 3.33 0.80 to 3.30 2.58 1.19", "F from -2.34 -0.35 0.80 to -2.96 -1.06 1.18"]}, "starting_structure": {"about": "36 atoms at and beneath the first contact, relaxed in r²SCAN. All places are in Cartesian Å, with x and y from the aim, and z from the host's top. The line of flight crosses x = y = 0 at z = -0.37.", "cell": [[11.87, 0.0, 0.0], [-4.945, 11.033, 0.0], [0.0, 0.0, 27.5]], "r²SCAN_gap_on_these_k-points_eV": 4.77, "atoms": ["F -2.34 -0.35 0.80", "F 3.92 3.33 0.80", "F 3.26 -4.03 0.80", "F 1.60 -0.99 0.56", "F -4.01 2.69 0.56", "O -1.08 1.85 0.00", "O 4.53 -1.82 0.00", "O -0.90 -2.01 -0.22", "O 1.39 1.62 -0.27", "Hf -0.09 -0.03 -0.37", "Hf 0.16 3.38 -0.72", "Hf -0.50 -3.98 -0.71", "Hf -2.98 -1.48 -0.80", "Hf 3.28 2.20 -0.80", "O 1.45 -3.36 -0.97", "O -4.15 0.32 -0.97", "O 2.11 4.00 -0.97", "Hf 2.74 -1.80 -1.05", "Hf -2.86 1.88 -1.05", "O 3.66 0.18 -1.40", "O -1.95 3.86 -1.40", "O -2.61 -3.50 -1.40", "O -1.71 0.07 -1.70", "O 1.01 -0.70 -1.92", "O 0.10 2.98 -2.65", "O -0.56 -4.37 -2.65", "O 2.86 2.12 -2.99", "O -3.41 -1.56 -2.99", "O -2.62 1.98 -3.18", "O 2.98 -1.70 -3.18", "O -0.99 -1.83 -3.71", "Hf -2.12 -0.01 -3.81", "Hf 0.94 -1.21 -3.93", "O -0.17 0.58 -4.09", "Hf 1.10 2.16 -4.25", "O 2.26 0.32 -4.74"]}, "run_times": ["r²SCAN relaxation in VASP (156 atoms): 1,790 s on 32 vCPUs (AMD EPYC).", "single points of a free atom or molecule in VASP, in several spin states (r²SCAN), 2 runs (1 atoms): 32 to 34 s each on 16 vCPUs (AMD EPYC, Intel Xeon).", "a leg of a r²SCAN trajectory in VASP, 3 runs (157 atoms): 5,615 to 7,390 s each on 32 vCPUs (AMD EPYC, Intel Xeon).", "single points in VASP (r²SCAN, r²SCAN+rVV10, PBEsol, RPBE), 3 runs (156 to 157 atoms): 564 to 782 s each on 32 vCPUs (Intel Xeon).", "single points of a free atom or molecule in VASP, in several spin states (r²SCAN, r²SCAN+rVV10, PBEsol, RPBE) (1 atoms): 54 s on 16 vCPUs (AMD EPYC).", "r²SCAN relaxation in VASP, after an impact (156 atoms): 4,549 s on 32 vCPUs (AMD EPYC).", "r²SCAN single point in VASP, with Bader's charges by critic2 (156 atoms): 436 s on 32 vCPUs (AMD EPYC).", "single point in VASP (r²SCAN), 2 runs (156 to 157 atoms): 419 to 1,069 s each on 32 vCPUs (AMD EPYC)."]}